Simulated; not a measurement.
{"formula": "RaSi2O2N2", "space_group": "Pbcn", "property": "Bader charges", "method": {"name": "r²SCAN, with Bader's analysis of the density", "program": "our DFT code", "known_error": "In our tests on over 100 crystals, our DFT code's and VASP's mean charges of an element differed by 0.01 e in the median, and by about 0.3 e at most, in perchlorates, where our DFT code's match a calculation with all the electrons."}, "notes": ["A Bader charge is not an oxidation state: in a salt it's usually smaller, and in an alloy it also counts how the atoms share the space.", "Our own script averages the atoms' charges, and gives any maximum of the density on a bond between two like atoms of a non-metal or metalloid to those atoms.", "The values leave out spin–orbit coupling.", "The remaining notes are on the crystal's structure and ground state.", "Nearly all the compounds of Ra from which the hull is built are copies of like elements' compounds, so a missing competing phase is likelier than usual.", "The gap in r²SCAN is typically 20 to 30% too narrow, by our tests."], "values": {"mean_charges_e": {"Ra": 1.65, "Si": 3.22, "O": -1.63, "N": -2.41}, "mean_basin_volumes_Å3": {"Ra": 25.9, "Si": 3.1, "O": 15.8, "N": 16.3}}, "structure": {"cell": {"a": 14.582, "b": 5.412, "c": 4.886}, "sites": [["Ra", "4c", 0, 0.2444, 0.25], ["Si", "8d", 0.2016, 0.3415, 0.7014], ["O", "8d", 0.0953, 0.2713, 0.7508], ["N", "8d", 0.2238, 0.3706, 0.3504]], "relaxed_in": "r²SCAN", "starting_structure": "a guess, made by putting other elements into another crystal's structure, with its cell estimated from like compounds, by learned potentials and a fit to DFT's volumes"}, "ground_state": {"method": "r²SCAN", "program": "our DFT code", "energy_above_hull_meV_per_atom": 0, "magnetic_order": "none"}, "run_times": {"this_property": ["Our DFT code, r²SCAN single point with Bader charges (28 atoms, 100 k-points): 23 s on 16 vCPUs (Intel Xeon)."]}}